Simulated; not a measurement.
{"formula": "Zr3C2O", "space_group": "C2/m", "property": "orbital make-up of the electronic states", "method": {"name": "r²SCAN, with Löwdin's projections of the states", "program": "our DFT code", "known_error": "In our tests on 61 crystals, our DFT code and VASP agreed within 0.05 eV on a centre and 1 point on a share nine times in ten, but another choice of orbitals often changes a share by 10 to 60% of itself, and typically moves a centre by 0.1 eV, or by 0.3 for an early metal's d and 0.7 for a metal's p."}, "notes": ["Our DFT code projects the states on free atoms' orbitals, made orthogonal by Löwdin's method, and our own script averages over energy, so counts and shares are approximate.", "A shell's centre is the mean energy of the middle 80% of its filled states, over all its element's atoms, and its marks are the means around their 10% and 90% points. Its count includes its share of the bonds, so a formally empty shell has one too.", "What a shell has below the lowest energy that is counted, as in the 2s bands of N, O and F, is left out, so its count can be short.", "Energies are from the Fermi level, and states are counted down to −12 eV. A shell may have gaps between its marks, so its centre is a mean and needn't be a level. Weight in a distant band can pull a mark far out, and the centre too.", "Densities of states are of both spins, and are converged to about 5%, except beside narrow peaks and in dips. Those at the Fermi level are averaged over about 0.1 eV, so beside a steep edge they take in its tail.", "The rest of the states lies in shells that aren't named, such as most elements' outer s, or in no orbital, as between the atoms. Most metals' empty p shells aren't projected on, so their neighbours' counts and shares take in part of that weight."], "values": {"filled_shells": {"Zr 4d": {"electrons_per_atom": 2.7, "centre_eV": -3.88, "lower_mark_eV": -9.2, "upper_mark_eV": -0.8}, "C 2p": {"electrons_per_atom": 3.3, "centre_eV": -3.48, "lower_mark_eV": -4.8, "upper_mark_eV": -2.2}, "O 2p": {"electrons_per_atom": 5.0, "centre_eV": -6.44, "lower_mark_eV": -7.0, "upper_mark_eV": -4.4}}, "states_at_the_fermi_level_per_eV_per_atom": 0.26, "mean_states_per_eV_per_atom_in_ranges_from_the_fermi_level": {"−1.5 to 0 eV": 0.2, "−0.3 to 0 eV": 0.27, "0 to 0.3 eV": 0.26, "0 to 1.5 eV": 0.32}, "shares_at_the_fermi_level_percent": {"Zr 4d": 80, "C 2p": 11, "O 2p": 6, "the rest": 3}, "states_at_the_fermi_level_per_eV_per_atom_of_its_element": {"Zr 4d": 0.42, "C 2p": 0.087, "O 2p": 0.094}}, "structure": {"cell": {"a": 5.722, "b": 9.909, "c": 5.741, "beta": 109.5}, "sites": [["Zr", "4i", 0.2619, 0, 0.7567], ["Zr", "8j", 0.2491, 0.3382, 0.7628], ["C", "2a", 0, 0, 0], ["C", "2d", 0, 0.5, 0.5], ["C", "4g", 0, 0.334, 0], ["O", "4h", 0, 0.1661, 0.5]], "relaxed_in": "r²SCAN", "starting_structure": "a guess, made by putting other elements into another crystal's structure, and relaxing or resizing it with learned potentials"}, "ground_state": {"method": "r²SCAN", "program": "our DFT code", "energy_above_hull_meV_per_atom": 0, "magnetic_order": "none"}, "notes_on_the_results": {"notes": ["Within 1.5 eV of the Fermi level the density of states, per eV and atom and averaged over about 0.1 eV, is highest (0.45) at +1.20 eV. Within 1.5 eV of the Fermi level it is lowest (0.097) at the lower end of that range."]}, "run_times": {"this_property": ["Our DFT code, r²SCAN single point with density of states (12 atoms, 448 k-points, 2,352-point k-mesh for the density of states): 35 s on 16 vCPUs (AMD EPYC)."]}}